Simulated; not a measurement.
{"formula": "LiLuF4", "space_group": "I4_1/a", "property": "the elastic constants, and the bulk, shear and Young's moduli", "method": {"name": "small strains, starting from the crystal as relaxed in PBE+D3", "program": "our DFT code", "run_in": "PBE+D3", "as_run": ["Our DFT code strained the relaxed crystal, in PBE+D3."], "in_general": "The cell is strained slightly along each independent direction, its atoms are relaxed, and the elastic constants are read from the stresses, in the ground state's own method and magnetic order. The moduli are Hill's means for a dense polycrystal at 0 K. They say how a perfect crystal gives at first, and nothing of when it yields or breaks. Our DFT code, VASP or ABINIT gives the forces and stresses, and our own scripts fit the constants to them. Outside our DFT code they also relax the atoms, and they correct VASP's stress for its cutoff."}, "notes": ["Our DFT code strained the relaxed crystal, in PBE+D3."], "structure": {"origin_choice": 2, "cell": {"a": 5.143, "c": 10.599}, "sites": [["Li", "4a", 0, 0.25, 0.125], ["Lu", "4b", 0, 0.25, 0.625], ["F", "16f", 0.1672, 0.0323, 0.7943]], "relaxed_in": "PBE+D3", "starting_structure": "a guess, made by putting other elements into another crystal's structure, and relaxing or resizing it with learned potentials"}, "values": {"bulk_modulus_in_GPa": 87, "shear_modulus_in_GPa": 34, "Young's_modulus_in_GPa": 91}, "notes_on_the_results": {"notes": ["Elastic constants in GPa (atoms relaxed under strains of about 1%, x along a and y in the plane of a and b): C₁₁ = 131, C₁₂ = 55.1, C₁₃ = 62.4, C₃₃ = 165, C₄₄ = 39.1, C₆₆ = 23.3, C₁₆ = 11.5.", "A polycrystal, by Hill's mean: bulk modulus 86.7 GPa, shear modulus 34.5 GPa, Young's modulus 91.3 GPa, Poisson's ratio 0.32."]}, "run_times": {"this_calculation": ["Our DFT code, PBE+D3 relaxation in a fixed cell for the elastic constants, 3 runs (12 atoms, 128 k-points): from 8 s (1 step) to 20 s (4 steps) on 4 vCPUs (AMD EPYC), summing to 47 s.", "Our DFT code, PBE+D3 relaxation in a fixed cell for the elastic constants, 2 runs (12 atoms, 128 k-points, 4 steps): 10 to 24 s each on 16 vCPUs (Intel Xeon).", "Together these used 12 vCPU-minutes."]}}